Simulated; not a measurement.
{"series": "Thermal ALD from Ni(acac)2 and SiH2Cl2", "what_changes": "the film or its face", "about": "These values are gathered from the members' own records, and the series may have further members that aren't given here. A pair of members is compared in the methods that have both. The methods disagree on it if two put it in opposite orders, each by more than any stated margin, and it's otherwise too close to tell if one is within that margin. Signs are counted likewise. A percentage is null where the mean size is within the margin. Agreement between methods doesn't show that they're right.", "quantities": [{"quantity": "the lowest temperature at which one dose of the precursor by itself leaves a C atom a nm² in broken ligands, in K", "methods_and_checks": ["Our own mean-field simulations of thermal ALD on one face of the film, every 25 °C from 50 to 650 °C, with rate constants from plane-wave DFT: rev-vdW-DF2's structures and vibrations, and each functional's single points. Doses are 10 Pa of the precursor for 2 s and 100 Pa of each co-reactant for 10 s. optB88-vdW is close kin to rev-vdW-DF2, and RPBE has no dispersion, which can give a molecule a false barrier to landing. The model has only the film's own surface and buries free carbon only where a quantity says so, so it can miss the decomposition that ends a real window. It assumes that by-products never return, so that an uphill cycle can run, that a dose of Si or B limits itself, and that just one layer of a compound film can react in a cycle, and mixes freely. It also assumes that H and a co-reactant's own species don't crowd the precursor's, though in DFT's layers they do. Many windows rest on that, so a note gives rev-vdW-DF2's value with shared crowding where it differs. Each cycle has its own list of steps, whose choice can change a carbon-bearing precursor's growth hundreds of times, and decide whether there is any. A full layer can jam, since a step's products need their whole size in it, which can give a false lack of growth. Growth can be very sensitive to those sizes: making one residue 7% smaller cut one cycle's a hundredfold, and giving fragments that differ only in H their own sizes, in place of one, moved some onsets by over 200 K, in several functionals alike. Growth counts as the film's where it's near its composition, the precursor doesn't go on depositing with its residues, and no one foreign solid stays favoured, with over one atom a nm² of its foreign elements on the face, through all the doses (in unlimited growth, the precursor's) of the last cycle, or of most of the last ones where they swing. One usually is after some dose, so a real film may be impure. Growth doesn't count as self-limited where a longer dose of the precursor, or of a co-reactant with Al or Zn, was found to raise the deposit steeply, to several layers. All four functionals put every checked deposition from a halide, a carbonyl or RuO4 too far uphill, by about half of its enthalpy's mean size, so a lack of growth, or etching, may be false even where they agree. This model missed our pass mark against published processes (70% of each outcome right, and temperatures within 50 K, better than guessing their median and 75% in order). So did an earlier version, whose cases guided its changes. It ran at its own doses, on flat faces, and is fitted to no case, but wasn't built blind to any. Growth counted, self-limited or not, at any temperature that the paper tried, unless one foreign solid stayed favoured. The figures are rev-vdW-DF2's. Its new cases are too few for a pass. Of 6 processes that grew the metal, it grew it in 3, but all of those are just old cases with one more dose. In 6 that grew an oxide or a nitride, it grew no metal, but nothing else either. For 7 precursors, its temperatures of decomposition were a mean 219 K from the published ones (42% of the absolute temperature; +162 K with its sign), or 120 K (23%; +40 K) if their carbon can become graphite, against 85 K for guessing their median. Many of the published ones are only upper bounds, and one is disputed. On the old cases, which are no test of the changes, it grew the metal in 19 of the 24 that did (RPBE in 4, and rev-vdW-DF2 in 2 if every adsorbate crowds every other), and wrongly in 3 of the 11 that didn't. It was off by 78 K (16%; +58 K) in 18 lowest reported temperatures of growth, against 47 K for guessing, and by 267 K (50%; +255 K) in 8 of decomposition, or 126 K (24%; +37 K) with graphite, against 86 K. Temperatures outside 50 to 650 °C count as those ends, and without graphite 9 of the 15 precursors didn't decompose below 650 °C. Most of the processes that grew the metal burn the ligands of Ru, Rh or Ir, and none confirms the model's growth from a chloride, or of a silicide or an aluminide. The model also missed our pass mark on published processes for Co, Cu, Ni, Pt, W and four nitrides, with no silicide or aluminide among them. They were listed beforehand, but the model was then changed after runs on closely related cycles, and a few weren't calculated. In rev-vdW-DF2 it grew the metal in 13 of 15 that did (7 if every adsorbate crowds every other, and 4 in RPBE), though two of those were only a Cu precursor's own decomposition. The count stayed at 13 until more of nitrogen's steps were added, which made it 14, but that came after these results had been seen, so the gain is no test. It grew the metal in just 2 of 12 more that had been set aside as poorer tests. It grew a conducting nitride in 2 of 10 that did, and only from 450 °C. Of 28 that gave an oxide, another nitride or nothing, it wrongly grew the conductor in 11 (4 with that crowding), and nothing in 14. With O₂ or O₃ as the only co-reactant, all 12 processes of Co, Cu, Ni and W really gave oxides, but it gave the metal in 7. It was off by a mean 122 K (23% of the absolute temperature; +89 K with its sign) in 11 lowest reported temperatures of growth, most of all on the nitrides, against 79 K for guessing their median. In 11 temperatures of decomposition, many only bounds and none on Cu or Ni, it was off by 264 K (51%; +264 K), or 135 K (26%; +84 K) with graphite, against 66 K. Those figures count as 650 °C the 2 that didn't grow below that, and the 7 that didn't decompose (1 with graphite)."], "members": [{"member": "NiSi(010)", "note": "Perhaps lower in rev-vdW-DF2, r²SCAN+rVV10, optB88-vdW and RPBE. With shared crowding, 398 K. As the precursor lands, a ligand already lets go of much of its hold on the metal, so its binding includes that, and its first barriers aren't those of the whole molecule. Whether a search finds such a form is partly chance, and can make similar precursors' binding differ by over 2 eV. The precursor's carbon has no sink in the model's main runs, so any that stays shuts the face, and limits the growth by assumption. A lack of deposition by the precursor alone, or a window's upper end, is therefore no sign that it's stable. In the other limit, if its carbon can also become graphite with no barrier, which may be too easy, the precursor alone still stops up to 650 °C in rev-vdW-DF2. Other residues, or fragments that don't reach bare C, can still shut the face, so that is no sign of stability either. Near or below the simulated amounts of O*, DFT's layers rebuild the face or react, so their saturation is unsure, and a real face may go on reacting.", "rev-vdW-DF2": 323.0, "r²SCAN+rVV10": 323.0, "optB88-vdW": 323.0, "RPBE": 323.0}, {"member": "NiSi(111)", "note": "None up to 923 K in RPBE. Perhaps lower in rev-vdW-DF2, r²SCAN+rVV10 and optB88-vdW. Any metal from the precursor by itself grows at this compound face's rates, though it would soon cover the face, so such growth may be false. The precursor's carbon has no sink in the model's main runs, so any that stays shuts the face, and limits the growth by assumption. A lack of deposition by the precursor alone, or a window's upper end, is therefore no sign that it's stable. In the other limit, if its carbon can also become graphite with no barrier, which may be too easy, the precursor alone still stops up to 650 °C in rev-vdW-DF2. Other residues, or fragments that don't reach bare C, can still shut the face, so that is no sign of stability either. Near or below the simulated amounts of O*, DFT's layers rebuild the face or react, so their saturation is unsure, and a real face may go on reacting.", "rev-vdW-DF2": 323.0, "r²SCAN+rVV10": 323.0, "optB88-vdW": 323.0}, {"member": "NiSi₂(111)", "note": "None up to 923 K in RPBE. Perhaps lower in rev-vdW-DF2, r²SCAN+rVV10 and optB88-vdW. The precursor's carbon has no sink in the model's main runs, so any that stays shuts the face, and limits the growth by assumption. A lack of deposition by the precursor alone, or a window's upper end, is therefore no sign that it's stable. In the other limit, if its carbon can also become graphite with no barrier, which may be too easy, the precursor alone still stops up to 650 °C in rev-vdW-DF2. Other residues, or fragments that don't reach bare C, can still shut the face, so that is no sign of stability either. Near or below the simulated amounts of O*, DFT's layers rebuild the face or react, so their saturation is unsure, and a real face may go on reacting.", "rev-vdW-DF2": 323.0, "r²SCAN+rVV10": 323.0, "optB88-vdW": 323.0}], "agreement": {"margin": 25.0, "all methods but RPBE": {"on_each_member's_sign": {"agree": 3, "disagree": 0}, "on_each_pair's_order": {"agree": 0, "disagree": 0, "too_close_to_tell": 3}}, "all methods": {"on_each_member's_sign": {"agree": 3, "disagree": 0}, "on_each_pair's_order": {"agree": 0, "disagree": 0, "too_close_to_tell": 3}}, "r²SCAN+rVV10 against rev-vdW-DF2": {"on_each_member's_sign": {"agree": 3, "disagree": 0}, "on_each_pair's_order": {"agree": 0, "disagree": 0, "too_close_to_tell": 3}, "mean_difference": 0.0, "mean_absolute_difference_as_percent_of_the_mean_size": 0.0, "mean_absolute_difference_in_changes_between_members_as_percent_of_their_mean_size": null}, "optB88-vdW against rev-vdW-DF2": {"on_each_member's_sign": {"agree": 3, "disagree": 0}, "on_each_pair's_order": {"agree": 0, "disagree": 0, "too_close_to_tell": 3}, "mean_difference": 0.0, "mean_absolute_difference_as_percent_of_the_mean_size": 0.0, "mean_absolute_difference_in_changes_between_members_as_percent_of_their_mean_size": null}}}, {"quantity": "the width of the film's window of self-limited growth up to 400 °C, in K (25 for each temperature in it)", "methods_and_checks": ["Our own mean-field simulations of thermal ALD on one face of the film, every 25 °C from 50 to 650 °C, with rate constants from plane-wave DFT: rev-vdW-DF2's structures and vibrations, and each functional's single points. Doses are 10 Pa of the precursor for 2 s and 100 Pa of each co-reactant for 10 s. optB88-vdW is close kin to rev-vdW-DF2, and RPBE has no dispersion, which can give a molecule a false barrier to landing. The model has only the film's own surface and buries free carbon only where a quantity says so, so it can miss the decomposition that ends a real window. It assumes that by-products never return, so that an uphill cycle can run, that a dose of Si or B limits itself, and that just one layer of a compound film can react in a cycle, and mixes freely. It also assumes that H and a co-reactant's own species don't crowd the precursor's, though in DFT's layers they do. Many windows rest on that, so a note gives rev-vdW-DF2's value with shared crowding where it differs. Each cycle has its own list of steps, whose choice can change a carbon-bearing precursor's growth hundreds of times, and decide whether there is any. A full layer can jam, since a step's products need their whole size in it, which can give a false lack of growth. Growth can be very sensitive to those sizes: making one residue 7% smaller cut one cycle's a hundredfold, and giving fragments that differ only in H their own sizes, in place of one, moved some onsets by over 200 K, in several functionals alike. Growth counts as the film's where it's near its composition, the precursor doesn't go on depositing with its residues, and no one foreign solid stays favoured, with over one atom a nm² of its foreign elements on the face, through all the doses (in unlimited growth, the precursor's) of the last cycle, or of most of the last ones where they swing. One usually is after some dose, so a real film may be impure. Growth doesn't count as self-limited where a longer dose of the precursor, or of a co-reactant with Al or Zn, was found to raise the deposit steeply, to several layers. All four functionals put every checked deposition from a halide, a carbonyl or RuO4 too far uphill, by about half of its enthalpy's mean size, so a lack of growth, or etching, may be false even where they agree. This model missed our pass mark against published processes (70% of each outcome right, and temperatures within 50 K, better than guessing their median and 75% in order). So did an earlier version, whose cases guided its changes. It ran at its own doses, on flat faces, and is fitted to no case, but wasn't built blind to any. Growth counted, self-limited or not, at any temperature that the paper tried, unless one foreign solid stayed favoured. The figures are rev-vdW-DF2's. Its new cases are too few for a pass. Of 6 processes that grew the metal, it grew it in 3, but all of those are just old cases with one more dose. In 6 that grew an oxide or a nitride, it grew no metal, but nothing else either. For 7 precursors, its temperatures of decomposition were a mean 219 K from the published ones (42% of the absolute temperature; +162 K with its sign), or 120 K (23%; +40 K) if their carbon can become graphite, against 85 K for guessing their median. Many of the published ones are only upper bounds, and one is disputed. On the old cases, which are no test of the changes, it grew the metal in 19 of the 24 that did (RPBE in 4, and rev-vdW-DF2 in 2 if every adsorbate crowds every other), and wrongly in 3 of the 11 that didn't. It was off by 78 K (16%; +58 K) in 18 lowest reported temperatures of growth, against 47 K for guessing, and by 267 K (50%; +255 K) in 8 of decomposition, or 126 K (24%; +37 K) with graphite, against 86 K. Temperatures outside 50 to 650 °C count as those ends, and without graphite 9 of the 15 precursors didn't decompose below 650 °C. Most of the processes that grew the metal burn the ligands of Ru, Rh or Ir, and none confirms the model's growth from a chloride, or of a silicide or an aluminide. The model also missed our pass mark on published processes for Co, Cu, Ni, Pt, W and four nitrides, with no silicide or aluminide among them. They were listed beforehand, but the model was then changed after runs on closely related cycles, and a few weren't calculated. In rev-vdW-DF2 it grew the metal in 13 of 15 that did (7 if every adsorbate crowds every other, and 4 in RPBE), though two of those were only a Cu precursor's own decomposition. The count stayed at 13 until more of nitrogen's steps were added, which made it 14, but that came after these results had been seen, so the gain is no test. It grew the metal in just 2 of 12 more that had been set aside as poorer tests. It grew a conducting nitride in 2 of 10 that did, and only from 450 °C. Of 28 that gave an oxide, another nitride or nothing, it wrongly grew the conductor in 11 (4 with that crowding), and nothing in 14. With O₂ or O₃ as the only co-reactant, all 12 processes of Co, Cu, Ni and W really gave oxides, but it gave the metal in 7. It was off by a mean 122 K (23% of the absolute temperature; +89 K with its sign) in 11 lowest reported temperatures of growth, most of all on the nitrides, against 79 K for guessing their median. In 11 temperatures of decomposition, many only bounds and none on Cu or Ni, it was off by 264 K (51%; +264 K), or 135 K (26%; +84 K) with graphite, against 66 K. Those figures count as 650 °C the 2 that didn't grow below that, and the 7 that didn't decompose (1 with graphite)."], "members": [{"member": "NiSi(010)", "note": "As the precursor lands, a ligand already lets go of much of its hold on the metal, so its binding includes that, and its first barriers aren't those of the whole molecule. Whether a search finds such a form is partly chance, and can make similar precursors' binding differ by over 2 eV. The precursor's carbon has no sink in the model's main runs, so any that stays shuts the face, and limits the growth by assumption. A lack of deposition by the precursor alone, or a window's upper end, is therefore no sign that it's stable. In the other limit, if its carbon can also become graphite with no barrier, which may be too easy, the precursor alone still stops up to 650 °C in rev-vdW-DF2. Other residues, or fragments that don't reach bare C, can still shut the face, so that is no sign of stability either. Near or below the simulated amounts of O*, DFT's layers rebuild the face or react, so their saturation is unsure, and a real face may go on reacting.", "rev-vdW-DF2": 0.0, "r²SCAN+rVV10": 0.0, "optB88-vdW": 0.0, "RPBE": 0.0}, {"member": "NiSi(111)", "note": "Any metal from the precursor by itself grows at this compound face's rates, though it would soon cover the face, so such growth may be false. The precursor's carbon has no sink in the model's main runs, so any that stays shuts the face, and limits the growth by assumption. A lack of deposition by the precursor alone, or a window's upper end, is therefore no sign that it's stable. In the other limit, if its carbon can also become graphite with no barrier, which may be too easy, the precursor alone still stops up to 650 °C in rev-vdW-DF2. Other residues, or fragments that don't reach bare C, can still shut the face, so that is no sign of stability either. Near or below the simulated amounts of O*, DFT's layers rebuild the face or react, so their saturation is unsure, and a real face may go on reacting.", "rev-vdW-DF2": 0.0, "r²SCAN+rVV10": 0.0, "optB88-vdW": 0.0, "RPBE": 0.0}, {"member": "NiSi₂(111)", "note": "The precursor's carbon has no sink in the model's main runs, so any that stays shuts the face, and limits the growth by assumption. A lack of deposition by the precursor alone, or a window's upper end, is therefore no sign that it's stable. In the other limit, if its carbon can also become graphite with no barrier, which may be too easy, the precursor alone still stops up to 650 °C in rev-vdW-DF2. Other residues, or fragments that don't reach bare C, can still shut the face, so that is no sign of stability either. Near or below the simulated amounts of Cl* and O*, DFT's layers rebuild the face or react, so their saturation is unsure, and a real face may go on reacting.", "rev-vdW-DF2": 0.0, "r²SCAN+rVV10": 0.0, "optB88-vdW": 0.0, "RPBE": 0.0}], "agreement": {"margin": 25.0, "all methods but RPBE": {"on_each_member's_sign": {"agree": 0, "disagree": 0, "too_close_to_tell": 3}, "on_each_pair's_order": {"agree": 0, "disagree": 0, "too_close_to_tell": 3}}, "all methods": {"on_each_member's_sign": {"agree": 0, "disagree": 0, "too_close_to_tell": 3}, "on_each_pair's_order": {"agree": 0, "disagree": 0, "too_close_to_tell": 3}}, "r²SCAN+rVV10 against rev-vdW-DF2": {"on_each_member's_sign": {"agree": 0, "disagree": 0, "too_close_to_tell": 3}, "on_each_pair's_order": {"agree": 0, "disagree": 0, "too_close_to_tell": 3}, "mean_difference": 0.0, "mean_absolute_difference_as_percent_of_the_mean_size": null, "mean_absolute_difference_in_changes_between_members_as_percent_of_their_mean_size": null}, "optB88-vdW against rev-vdW-DF2": {"on_each_member's_sign": {"agree": 0, "disagree": 0, "too_close_to_tell": 3}, "on_each_pair's_order": {"agree": 0, "disagree": 0, "too_close_to_tell": 3}, "mean_difference": 0.0, "mean_absolute_difference_as_percent_of_the_mean_size": null, "mean_absolute_difference_in_changes_between_members_as_percent_of_their_mean_size": null}, "RPBE against rev-vdW-DF2": {"on_each_member's_sign": {"agree": 0, "disagree": 0, "too_close_to_tell": 3}, "on_each_pair's_order": {"agree": 0, "disagree": 0, "too_close_to_tell": 3}, "mean_difference": 0.0, "mean_absolute_difference_as_percent_of_the_mean_size": null, "mean_absolute_difference_in_changes_between_members_as_percent_of_their_mean_size": null}}}]}